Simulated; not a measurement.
{"formula": "Y3Pd4Sn4", "space_group": "Immm", "property": "Bader charges", "method": {"name": "r²SCAN, with Bader's analysis of the density", "program": "our DFT code", "known_error": "In our tests on over 100 crystals, our DFT code's and VASP's mean charges of an element differed by 0.01 e in the median, and by about 0.3 e at most, in perchlorates, where our DFT code's match a calculation with all the electrons."}, "notes": ["Sites are numbered by element in the order of the structure's list, and are given only where an element's atoms differ by 0.05 e or more.", "A Bader charge is not an oxidation state: in a salt it's usually smaller, and in an alloy it also counts how the atoms share the space.", "Our own script averages the atoms' charges, and gives any maximum of the density on a bond between two like atoms of a non-metal or metalloid to those atoms.", "Electrons between the atoms, as in an electride, count as an atom's unless the density has a maximum there.", "The values leave out spin–orbit coupling."], "caution": "The crystal's structure or ground state is in some doubt; see the notes after the results.", "structure": {"cell": {"a": 3.69, "b": 4.682, "c": 27.806}, "sites": [["Y", "2a", 0, 0, 0], ["Y", "4j", 0.5, 0, 0.3538], ["Pd", "4i", 0, 0, 0.2624], ["Pd", "4j", 0.5, 0, 0.0949], ["Sn", "4i", 0, 0, 0.4485], ["Sn", "4j", 0.5, 0, 0.1906]], "relaxed_in": "r²SCAN", "starting_structure": "a guess, made by putting other elements into a known structure and scaling its cell"}, "values": {"mean_charges_e": {"Y": 1.69, "Pd": -0.91, "Sn": -0.36}, "charges_of_unlike_sites_e": {"Pd1": -0.71, "Pd2": -1.12, "Sn1": -0.63, "Sn2": -0.08}, "mean_basin_volumes_Å3": {"Y": 16.3, "Pd": 22.8, "Sn": 25.0}}, "ground_state": {"method": "r²SCAN", "program": "our DFT code", "energy_above_hull_meV_per_atom": 81, "magnetic_order": "none"}, "notes_on_the_results": {"notes": ["The remaining notes are on the crystal's structure and ground state.", "The crystal's relaxation moved far from the starting structure."]}, "run_times": {"this_property": ["Our DFT code, r²SCAN single point with Bader charges (11 atoms, 392 k-points): 59 s on 4 vCPUs (AMD EPYC)."]}}